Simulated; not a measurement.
{"series": "O replaced by 2 X (2.8 per nm², or 3/2 for each (1×1) cell of the unreconstructed face), on bare monoclinic WO₃(001)", "what_changes": "the halogen X", "about": "These values are gathered from the members' own records, and the series may have further members that aren't given here. A pair of members is compared in the methods that have both. The methods disagree on it if two put it in opposite orders, each by more than any stated margin, and it's otherwise too close to tell if one is within that margin. Signs are counted likewise. A percentage is null where the mean size is within the margin. Agreement between methods doesn't show that they're right.", "quantities": [{"quantity": "the mean energy of O(surface) + 2 HX(g) → 2 X(surface) + H₂O(g), in eV", "methods_and_checks": ["r²SCAN+rVV10, on the lowest structures that a search on learned potentials and DFT's relaxations found. A mean or a change counts from the starting surface. RPBE, rev-vdW-DF2 and HSE06 are single points on the r²SCAN+rVV10 structures and lattice, and of those only rev-vdW-DF2 has dispersion. The cell keeps the untreated lattice, so a modified layer can be strained. Energies have no zero-point, thermal or spin–orbit terms, and none is a barrier. These values haven't been checked against measurements."], "members": [{"member": "F", "note": "Back bonds broken in the cell, besides those of the atoms that were exchanged: 0. Added atoms that lie beneath a neighbour: 1.", "r²SCAN+rVV10": -0.96, "RPBE": -0.17, "rev-vdW-DF2": -0.7, "HSE06": -0.51}, {"member": "Cl", "note": "The added atoms lie on the surface, and break none of its back bonds.", "r²SCAN+rVV10": -0.64, "RPBE": 0.4, "rev-vdW-DF2": -0.5, "HSE06": -0.11}, {"member": "Br", "note": "The added atoms lie on the surface, and break none of its back bonds. Its own record lists a doubt.", "r²SCAN+rVV10": -0.78, "RPBE": 0.35, "rev-vdW-DF2": -0.64, "HSE06": -0.18}], "agreement": {"margin": 0.03, "all methods": {"on_each_member's_sign": {"agree": 1, "disagree": 2}, "on_each_pair's_order": {"agree": 3, "disagree": 0}}, "RPBE against r²SCAN+rVV10": {"on_each_member's_sign": {"agree": 1, "disagree": 2}, "on_each_pair's_order": {"agree": 3, "disagree": 0}, "mean_difference": 0.987, "mean_absolute_difference_as_percent_of_the_mean_size": 124.4, "mean_absolute_difference_in_changes_between_members_as_percent_of_their_mean_size": 106.3}, "rev-vdW-DF2 against r²SCAN+rVV10": {"on_each_member's_sign": {"agree": 3, "disagree": 0}, "on_each_pair's_order": {"agree": 3, "disagree": 0}, "mean_difference": 0.18, "mean_absolute_difference_as_percent_of_the_mean_size": 22.7, "mean_absolute_difference_in_changes_between_members_as_percent_of_their_mean_size": 37.5}, "HSE06 against r²SCAN+rVV10": {"on_each_member's_sign": {"agree": 3, "disagree": 0}, "on_each_pair's_order": {"agree": 3, "disagree": 0}, "mean_difference": 0.527, "mean_absolute_difference_as_percent_of_the_mean_size": 66.4, "mean_absolute_difference_in_changes_between_members_as_percent_of_their_mean_size": 46.9}}}, {"quantity": "the rise of the vacuum level over the slab's inside, in eV", "methods_and_checks": [{"for": ["F"], "about": "r²SCAN+rVV10, on the lowest structures that a search on learned potentials and DFT's relaxations found. A mean or a change counts from the starting surface. RPBE, rev-vdW-DF2 and HSE06 are single points on the r²SCAN+rVV10 structures and lattice, and of those only rev-vdW-DF2 has dispersion. The cell keeps the untreated lattice, so a modified layer can be strained. Energies have no zero-point, thermal or spin–orbit terms, and none is a barrier. These values haven't been checked against measurements. A rebuilt layer's shift of levels depends on the structure that its search ended in, which all the methods share. In 76 such layers a second search moved it by a mean 22% (0.24 eV) in r²SCAN+rVV10, and by up to 2 eV, with a change of sign. It moved 78 plain overlayers' shifts by a mean 4%, and seven of those by 0.05 to 0.5 eV."}, {"for": ["Cl", "Br"], "about": "r²SCAN+rVV10, on the lowest structures that a search on learned potentials and DFT's relaxations found. A mean or a change counts from the starting surface. RPBE, rev-vdW-DF2 and HSE06 are single points on the r²SCAN+rVV10 structures and lattice, and of those only rev-vdW-DF2 has dispersion. The cell keeps the untreated lattice, so a modified layer can be strained. Energies have no zero-point, thermal or spin–orbit terms, and none is a barrier. These values haven't been checked against measurements."}], "members": [{"member": "F", "r²SCAN+rVV10": 0.91, "RPBE": 0.87, "rev-vdW-DF2": 0.86, "HSE06": 0.99}, {"member": "Cl", "r²SCAN+rVV10": 0.4, "RPBE": 0.42, "rev-vdW-DF2": 0.31, "HSE06": 0.43}, {"member": "Br", "note": "Its own record lists a doubt.", "r²SCAN+rVV10": 0.16, "RPBE": 0.05, "rev-vdW-DF2": -0.08, "HSE06": 0.2}], "agreement": {"margin": 0.03, "all methods": {"on_each_member's_sign": {"agree": 2, "disagree": 1}, "on_each_pair's_order": {"agree": 3, "disagree": 0}}, "RPBE against r²SCAN+rVV10": {"on_each_member's_sign": {"agree": 3, "disagree": 0}, "on_each_pair's_order": {"agree": 3, "disagree": 0}, "mean_difference": -0.0433, "mean_absolute_difference_as_percent_of_the_mean_size": 11.6, "mean_absolute_difference_in_changes_between_members_as_percent_of_their_mean_size": 17.3}, "rev-vdW-DF2 against r²SCAN+rVV10": {"on_each_member's_sign": {"agree": 2, "disagree": 1}, "on_each_pair's_order": {"agree": 3, "disagree": 0}, "mean_difference": -0.127, "mean_absolute_difference_as_percent_of_the_mean_size": 25.9, "mean_absolute_difference_in_changes_between_members_as_percent_of_their_mean_size": 25.3}, "HSE06 against r²SCAN+rVV10": {"on_each_member's_sign": {"agree": 3, "disagree": 0}, "on_each_pair's_order": {"agree": 3, "disagree": 0}, "mean_difference": 0.05, "mean_absolute_difference_as_percent_of_the_mean_size": 10.2, "mean_absolute_difference_in_changes_between_members_as_percent_of_their_mean_size": 6.7}}}, {"quantity": "the energy to take off WO₂X₂(g), in eV", "methods_and_checks": ["r²SCAN+rVV10. Each value is one local removal from the lowest structure that a search found, with ligands from within 5 Å. What stays behind was only relaxed, so a value is an upper bound, and can jump by several eV between members with the atom that was within reach and how well its hole heals. All the methods share those structures, so their agreement doesn't make such a jump a trend in etching. None has been checked against a measurement. RPBE, rev-vdW-DF2 and HSE06 are single points on the r²SCAN+rVV10 structures and lattice, and of those only rev-vdW-DF2 has dispersion. The cell keeps the untreated lattice, so a modified layer can be strained. Energies have no zero-point, thermal or spin–orbit terms, and none is a barrier."], "members": [{"member": "F", "note": "Bonds cut: 5 W–O and 1 W–F. It had 3 of its 4 ligands, and took 1 from other atoms.", "r²SCAN+rVV10": 3.97, "RPBE": 0.65, "rev-vdW-DF2": 3.22, "HSE06": 2.38}, {"member": "Cl", "note": "Bonds cut: 5 W–O and 1 W–Cl. It had 3 of its 4 ligands, and took 1 from other atoms.", "r²SCAN+rVV10": 3.55, "RPBE": 0.31, "rev-vdW-DF2": 3.0, "HSE06": 1.92}, {"member": "Br", "note": "Bonds cut: 5 W–O and 1 W–Br. It had 3 of its 4 ligands, and took 1 from other atoms. Its own record lists a doubt.", "r²SCAN+rVV10": 3.7, "RPBE": 0.45, "rev-vdW-DF2": 3.21, "HSE06": 2.04}], "agreement": {"margin": 0.03, "all methods": {"on_each_member's_sign": {"agree": 3, "disagree": 0}, "on_each_pair's_order": {"agree": 2, "disagree": 0, "too_close_to_tell": 1}}, "RPBE against r²SCAN+rVV10": {"on_each_member's_sign": {"agree": 3, "disagree": 0}, "on_each_pair's_order": {"agree": 3, "disagree": 0}, "mean_difference": -3.27, "mean_absolute_difference_as_percent_of_the_mean_size": 87.4, "mean_absolute_difference_in_changes_between_members_as_percent_of_their_mean_size": 19.0}, "rev-vdW-DF2 against r²SCAN+rVV10": {"on_each_member's_sign": {"agree": 3, "disagree": 0}, "on_each_pair's_order": {"agree": 2, "disagree": 0, "too_close_to_tell": 1}, "mean_difference": -0.597, "mean_absolute_difference_as_percent_of_the_mean_size": 16.0, "mean_absolute_difference_in_changes_between_members_as_percent_of_their_mean_size": 61.9}, "HSE06 against r²SCAN+rVV10": {"on_each_member's_sign": {"agree": 3, "disagree": 0}, "on_each_pair's_order": {"agree": 3, "disagree": 0}, "mean_difference": -1.63, "mean_absolute_difference_as_percent_of_the_mean_size": 43.5, "mean_absolute_difference_in_changes_between_members_as_percent_of_their_mean_size": 16.7}}}]}